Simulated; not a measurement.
{"material": "Fd-3m CoAl₂O₄(110) on Fm-3m CeO₂(110)", "family": "junctions of semiconductors and insulators", "design": {"substrate": "CeO2", "film": "CoAl2O4", "fit": 1}, "method": "Our DFT code. r²SCAN+rVV10 with PAW at 480 eV and a dipole correction, on two stoichiometric slabs that meet at one interface, in vacuum. A metal's slab is about 12 Å thick, and another's about 18 to 22 Å, or less in the densest crystals. The learned potential PET-MAD, with D3, thins the strained film, relaxes each slab's far face, and searches the placings of a few stored endings. It moves a magnetic metal, and some other magnets, only as a whole, and those thin as a usual metal does. For up to three pairs of endings, DFT then relaxes up to 6 Å on each side of the interface, with the rest of the film rigid, and the same atoms of each slab alone. The values are those of the pair with the highest work of separation less the cost of its two cuts, which is the potential's less what the bare slabs gain in DFT. Band edges are the unstrained bulk crystals' in HSE06, plus spin–orbit shifts from r²SCAN in VASP where an element is as heavy as Cu (in a magnet, only with Se, Br, Te or I). They are lined up by the atoms' potentials in each slab's middle, and followed to the interface along any field there. Where a metal's carriers enter r²SCAN's own bands, they are read just behind the relaxed atoms. The crystals were relaxed once beforehand in VASP's r²SCAN+rVV10, and PET-MAD ranked their faces.", "check_against_measurements": {"summary": "The valence offsets were compared with published measurements on 103 pairs, whatever face was measured, and the conduction offsets on 40, many of them derived from measured gaps. They were 0.91 and 0.93 eV off (root mean square). Half of the valence offsets were within 0.38 eV, but 19 missed by over 1 eV, and the worst by 3.9 eV. Sorted afterwards, those with a face that is said to be made neutral by a partly filled plane, or with a warning of a field, did no better than predicting no change, and those with a gap of over 6 eV were about 1.2 eV off. The work and the dipole are unchecked. About a fifth of the library was added after this comparison: most of its magnets, ordered alloys and semimetals, every crystal of over 24 atoms, and those with Pr, Nd or a noble gas.", "properties": {"valence offset": {"bar": "missed, with a mean error in a change of 0.92 eV, against a bar of 0.35 and 1.76 for predicting no change", "least_change_taken_as_resolved": "0.95 eV"}, "conduction offset": {"bar": "missed, with a mean error in a change of 0.70 eV, against a bar of 0.35 and 1.42 for predicting no change", "least_change_taken_as_resolved": "0.95 eV"}}}, "known_limit": "Our DFT code often warns that a k-mesh, which is shifted off Γ, lacks the crystal's symmetry. For 107 bulk crystals with that warning, the HSE06 gaps were within 0.1 eV of VASP's. Its effect on the slabs is untested.", "no_result": "The electrons did not reach self-consistency.", "run_times": ["structure search with the learned potential PET-MAD and D3 (158 atoms): 547 s on 16 vCPUs (AMD EPYC).", "r²SCAN+rVV10 potentials and edges of a bulk crystal in our DFT code (3 atoms): 14 s on 16 vCPUs (AMD EPYC).", "HSE06 band edges of a bulk crystal in our DFT code (3 atoms): 74 s on 16 vCPUs (AMD EPYC).", "r²SCAN+rVV10 potentials and edges of a bulk crystal in our DFT code (14 atoms): 10 s on 16 vCPUs (AMD EPYC).", "HSE06 band edges of a bulk crystal in our DFT code (14 atoms): 35 s on 16 vCPUs (AMD EPYC).", "r²SCAN+rVV10 relaxation of a slab in our DFT code (60 atoms): 239 s on 16 vCPUs (AMD EPYC).", "r²SCAN+rVV10 relaxation of a slab in our DFT code (98 atoms): 178 s on 16 vCPUs (AMD EPYC).", "r²SCAN+rVV10 single point of a slab in our DFT code (60 atoms): 131 s on 16 vCPUs (AMD EPYC).", "r²SCAN+rVV10 single point of a slab in our DFT code (98 atoms): 128 s on 16 vCPUs (AMD EPYC)."]}